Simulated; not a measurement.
{"series": "Adsorption of SiMe3(NMe2) on the Cl-ended (100) faces of Si and Ge", "what_changes": "the share of Ge", "about": "These values are gathered from the members' own records, and the series may have further members that aren't given here. A pair of members is compared in the methods that have both. The methods disagree on it if two put it in opposite orders, each by more than any stated margin, and it's otherwise too close to tell if one is within that margin. Signs are counted likewise. A percentage is null where the mean size is within the margin. Agreement between methods doesn't show that they're right.", "quantities": [{"quantity": "adsorption energy, in eV", "methods_and_checks": ["Plane-wave PAW DFT, with one adsorbate in a periodic slab's cell. A learned potential proposed the poses, r²SCAN+rVV10 relaxed the best, and the other functionals took its lowest structure, which they relaxed again on metals and left as it was elsewhere, so another form may be lower in them. Each value is for the lowest structure found in which the adsorbate stays whole, counted from the clean slab and the free adsorbate, and is negative for binding. A member that reacted in every start, or in effect in its lowest structure, is missing. Reactions weren't searched for and no barrier was calculated, so a member with no remark on a lower product may be only metastable too. Members can also differ in their cell, as each one's coverage shows, and unlike surfaces in their slab's thickness and in how fully they're ended."], "members": [{"member": "Si(100)-(2×1), with one Cl on each dimer atom", "note": "0.8 per nm²; no bond to the surface; its class is unchecked against measurements", "r²SCAN+rVV10": -0.47, "rev-vdW-DF2": -0.44, "RPBE-D3": -0.43, "HSE06-D3": -0.49, "ωB97M-V": -0.5}, {"member": "Si₀.₅Ge₀.₅(100)-(2×1), with one Cl on each dimer atom", "note": "0.8 per nm²; no bond to the surface; its class is unchecked against measurements", "r²SCAN+rVV10": -0.49, "rev-vdW-DF2": -0.46, "RPBE-D3": -0.45, "HSE06-D3": -0.51, "ωB97M-V": -0.51}, {"member": "Ge(100)-(2×1), with one Cl on each dimer atom", "note": "0.8 per nm²; no bond to the surface; its class is unchecked against measurements", "r²SCAN+rVV10": -0.5, "rev-vdW-DF2": -0.5, "RPBE-D3": -0.47, "HSE06-D3": -0.49, "ωB97M-V": -0.47}], "agreement": {"margin": 0.05, "all methods": {"on_each_member's_sign": {"agree": 3, "disagree": 0}, "on_each_pair's_order": {"agree": 0, "disagree": 0, "too_close_to_tell": 3}}, "rev-vdW-DF2 against r²SCAN+rVV10": {"on_each_member's_sign": {"agree": 3, "disagree": 0}, "on_each_pair's_order": {"agree": 0, "disagree": 0, "too_close_to_tell": 3}, "mean_difference": 0.02, "mean_absolute_difference_as_percent_of_the_mean_size": 4.1, "mean_absolute_difference_in_changes_between_members_as_percent_of_their_mean_size": null}, "RPBE-D3 against r²SCAN+rVV10": {"on_each_member's_sign": {"agree": 3, "disagree": 0}, "on_each_pair's_order": {"agree": 0, "disagree": 0, "too_close_to_tell": 3}, "mean_difference": 0.0367, "mean_absolute_difference_as_percent_of_the_mean_size": 7.5, "mean_absolute_difference_in_changes_between_members_as_percent_of_their_mean_size": null}, "HSE06-D3 against r²SCAN+rVV10": {"on_each_member's_sign": {"agree": 3, "disagree": 0}, "on_each_pair's_order": {"agree": 0, "disagree": 0, "too_close_to_tell": 3}, "mean_difference": -0.01, "mean_absolute_difference_as_percent_of_the_mean_size": 3.4, "mean_absolute_difference_in_changes_between_members_as_percent_of_their_mean_size": null}, "ωB97M-V against r²SCAN+rVV10": {"on_each_member's_sign": {"agree": 3, "disagree": 0}, "on_each_pair's_order": {"agree": 0, "disagree": 0, "too_close_to_tell": 3}, "mean_difference": -0.00667, "mean_absolute_difference_as_percent_of_the_mean_size": 5.5, "mean_absolute_difference_in_changes_between_members_as_percent_of_their_mean_size": null}}}]}